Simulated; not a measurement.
{"formula": "La5NiZn2", "space_group": "Pbam", "property": "plasma frequency and Fermi velocity", "method": {"name": "r²SCAN", "program": "The DFT code and BoltzTraP2 26.3.1", "known_error": "In our tests on 28 metals, its plasma frequencies missed the measured ones by 13% in the median and were mostly too high, most of all in the magnets Fe and FeSn, at 1.7 and 2.6 times the measured."}, "notes": ["BoltzTraP2 interpolated the bands from 1454 irreducible k-points. The sums over the Fermi surface are at 300 K, without spin–orbit coupling. The plasma frequency is Drude's, unscreened. All electrons are taken to have one mean free path λ, which isn't calculated. Correlations that make electrons heavier are left out."], "values": {"plasma_frequency_eV": 1.95, "rms_fermi_velocity_1e5_m_per_s": 2.35, "resistivity_times_mean_free_path_1e-16_ohm_m2": 31.7, "lowest_plasma_frequency_eV": 1.48, "highest_plasma_frequency_eV": 2.64, "resistivity_times_mean_free_path_along_best_axis_1e-16_ohm_m2": 18.0, "resistivity_times_mean_free_path_along_worst_axis_1e-16_ohm_m2": 53.7}, "structure": {"cell": {"a": 7.977, "b": 11.504, "c": 5.046}, "sites": [["La", "2a", 0, 0, 0], ["La", "4g", 0.1484, 0.3066, 0], ["La", "4h", 0.1691, 0.5975, 0.5], ["Ni", "2c", 0, 0.5, 0], ["Zn", "4h", 0.071, 0.8568, 0.5]], "relaxed_in": "r²SCAN", "starting_structure": "a guess, made by putting other elements into a known structure and scaling its cell"}, "ground_state": {"method": "r²SCAN", "program": "dft", "energy_above_hull_meV_per_atom": 30, "magnetic_order": "none"}, "notes_on_the_results": {"notes": ["The plasma frequency is 2.64 eV along c, 1.52 along a and 1.48 along b, with a root mean square of 1.95. On their own k-mesh, these sums have 0.77 states per eV and atom at the Fermi level.", "The resistivity times λ is 18.0 × 10⁻¹⁶ Ω m² along c, 49.2 along a and 53.7 along b, with a harmonic mean of 31.7."]}, "run_times": {"this_property": ["r²SCAN single point with band energies, 10 runs (16 atoms, 108 k-points): from 33 s (bands at 320 k-points) to 1.9 min (bands at 727 k-points) on 16 vCPUs, summing to 11 min.", "BoltzTraP2, band interpolation and Boltzmann transport, 5 runs (16 atoms, 12 bands): from 4 s (220 irreducible k-points) to 19 s (1,454 irreducible k-points) on 4 vCPUs (Intel Xeon), summing to 41 s.", "Together these used 3.1 vCPU-hours."]}}